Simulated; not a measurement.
{"formula": "Y4BCl6", "space_group": "Pbam", "property": "plasma frequency and Fermi velocity", "method": {"name": "r²SCAN+rVV10", "program": "The DFT code and BoltzTraP2 26.3.1", "known_error": "In our tests on 28 metals, its plasma frequencies missed the measured ones by 13% in the median and were mostly too high, most of all in the magnets Fe and FeSn, at 1.7 and 2.6 times the measured."}, "notes": ["BoltzTraP2 interpolated the bands from 184 irreducible k-points. The sums over the Fermi surface are at 300 K, without spin–orbit coupling. The plasma frequency is Drude's, unscreened. All electrons are taken to have one mean free path λ, which isn't calculated. Correlations that make electrons heavier are left out."], "caution": "Some of these results are doubtful; see the notes after them.", "structure": {"cell": {"a": 12.346, "b": 12.995, "c": 3.844}, "sites": [["Y", "4g", 0.1213, 0.1557, 0], ["Y", "4h", 0.1131, 0.9204, 0.5], ["B", "2a", 0, 0, 0], ["Cl", "4g", 0.2464, 0.8299, 0], ["Cl", "4h", 0.0083, 0.2594, 0.5], ["Cl", "4h", 0.2412, 0.5833, 0.5]], "relaxed_in": "r²SCAN+rVV10", "starting_structure": "a guess, made by putting other elements into another crystal's structure, and relaxing or resizing it with learned potentials"}, "values": {"plasma_frequency_eV": 1.58, "rms_fermi_velocity_1e5_m_per_s": 2.88, "resistivity_times_mean_free_path_1e-16_ohm_m2": 59.0, "lowest_plasma_frequency_eV": 0.56, "highest_plasma_frequency_eV": 2.61, "resistivity_times_mean_free_path_along_best_axis_1e-16_ohm_m2": 22.8, "resistivity_times_mean_free_path_along_worst_axis_1e-16_ohm_m2": 323}, "ground_state": {"method": "r²SCAN+rVV10", "program": "dft", "energy_above_hull_meV_per_atom": 0, "magnetic_order": "none"}, "notes_on_the_results": {"notes": ["The plasma frequency is 2.61 eV along c, 0.64 along b and 0.56 along a, with a root mean square of 1.58. On their own k-mesh, these sums have 0.33 states per eV and atom at the Fermi level.", "The resistivity times λ is 22.8 × 10⁻¹⁶ Ω m² along c, 263 along b and 323 along a, with a harmonic mean of 59.0.", "Its free electrons move almost only along one direction. Such a metal often opens a gap by a Peierls distortion, which needs a larger cell or less symmetry than the relaxation allows."]}, "run_times": {"this_property": ["r²SCAN+rVV10 single point with band energies, 5 runs (22 atoms, 90 k-points): from 20 s (bands at 78 k-points) to 2.6 min (bands at 320 k-points) on 16 vCPUs (Intel Xeon), summing to 5.4 min.", "BoltzTraP2, band interpolation and Boltzmann transport, 3 runs (22 atoms, 4 bands): from 2 s (32 irreducible k-points) to 2 s (184 irreducible k-points) on 4 vCPUs (Intel Xeon), summing to 6 s.", "Together these used 87 vCPU-minutes."]}}